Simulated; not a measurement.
{"series": "Core-level shifts of Pt in α-Al₂O₃", "what_changes": "its site, its partner and the charge", "about": "These values are gathered from the members' own records, and the series may have further members that aren't given here. A pair of members is compared in the methods that have both. The methods disagree on it if two put it in opposite orders, each by more than any stated margin, and it's otherwise too close to tell if one is within that margin. Signs are counted likewise. A percentage is null where the mean size is within the margin. Agreement between methods doesn't show that they're right.", "quantities": [{"quantity": "its Pt 4f shift, against the line of Pt_Al(+1) in the same crystal, in eV", "methods_and_checks": ["Each is a ΔSCF shift in VASP, with a whole core hole, on r²SCAN's structure in a cell of 190 sites, and is positive for a higher binding energy. A small v is a vacancy. This method missed its lab check: r²SCAN's shifts of hosts' atoms were a mean 56% off those measured for the same bonds at surfaces, at interfaces and in films, mostly too large at charged defects and too small at neutral ones, and its shifts of guests were 89% off. That of Si–H in silicon had the wrong sign, and no metal's line was checked."], "members": [{"member": "Pt_Al(-3)", "note": "The Pt has 3 O at 1.96 to 2.37 Å and 1 Al at 2.42 Å.", "r²SCAN": -7.96, "HSE06": -8.58, "PBEsol": -7.41}, {"member": "Pt_i(+4)", "note": "The Pt has 6 O at 1.98 Å and 2 Al at 2.37 Å. In the search for starts, the same atoms had a lower state as another defect, so this one is metastable.", "r²SCAN": 2.18, "HSE06": 2.17, "PBEsol": 2.1}, {"member": "Pt_i(0)", "note": "The Pt has 3 O at 1.91 to 2.37 Å and 4 Al at 2.20 to 2.43 Å.", "r²SCAN": -4.62, "HSE06": -5.22, "PBEsol": -4.25}], "agreement": {"margin": 0.1, "all methods": {"on_each_member's_sign": {"agree": 3, "disagree": 0}, "on_each_pair's_order": {"agree": 3, "disagree": 0}}, "HSE06 against r²SCAN": {"on_each_member's_sign": {"agree": 3, "disagree": 0}, "on_each_pair's_order": {"agree": 3, "disagree": 0}, "mean_difference": -0.41, "mean_absolute_difference_as_percent_of_the_mean_size": 8.3, "mean_absolute_difference_in_changes_between_members_as_percent_of_their_mean_size": 6.0}, "PBEsol against r²SCAN": {"on_each_member's_sign": {"agree": 3, "disagree": 0}, "on_each_pair's_order": {"agree": 3, "disagree": 0}, "mean_difference": 0.28, "mean_absolute_difference_as_percent_of_the_mean_size": 6.8, "mean_absolute_difference_in_changes_between_members_as_percent_of_their_mean_size": 6.2}}}]}